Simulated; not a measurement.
{"series": "Tensile strength of grain boundaries of Cu (fcc) with B", "what_changes": "the boundary, and with it the coverage", "about": "These values are gathered from the members' own records, and the series may have further members that aren't given here. A pair of members is compared in the methods that have both. The methods disagree on it if two put it in opposite orders, each by more than any stated margin, and it's otherwise too close to tell if one is within that margin. Signs are counted likewise. A percentage is null where the mean size is within the margin. Agreement between methods doesn't show that they're right.", "quantities": [{"quantity": "the ideal tensile strength, in GPa", "methods_and_checks": ["Plane-wave PAW DFT in VASP 6.6.1 (our patched build, which its runs name), at 0 K, without vibrations or spin–orbit coupling. A periodic bicrystal is stretched along its boundaries' normal, with its width held at the bulk's and no shear strain, and its atoms are relaxed at each step. The strength is the highest normal stress on that path. r²SCAN, PBEsol and RPBE each have a path of their own, on their own lattice and with their own random shaking. The cell is too small for a crack or a dislocation to start locally, so this is an ideal strength, far above a real one. In our tests, other shaking and a finer k-mesh changed 15 strengths of six boundaries by a median 2%, but one by over 10% (Cu with Bi), and moved Cu's stresses before the peak by up to 9% of its strength, and Al's by about 5%. Merely rerunning an Ir boundary that rearranges changed its strength by up to 12%. Doubling the cell's narrow side lowered the strength of Mo's Σ5 (310) by 11%, and made the Σ3 (111) of Mo and W give way sooner too, but didn't change that of NiAl's Σ5 (310). A second code, our DFT code, with the unstretched cell's height and shear relaxed, gave seven r²SCAN strengths from 5% lower to 0.5% higher. This sort passed its lab check, of the sign of a guest's effect in metals, but with no margin. By the median of two or three boundaries, r²SCAN had the right sign for 36 of 37 pairs of guest and metal that mechanical tests find embrittled, and for 4 of 6 that they find strengthened. Three of those six changes are within 2% of zero, and it wrongly has Th weaken Ir by about 30%. Two more pairs had too few values. Most of the measurements are loose, and the strengths' sizes are unchecked."], "members": [{"member": "Σ5 (210)[001] symmetric tilt boundary, at 7.0 atoms per nm²", "r²SCAN": 21.6, "PBEsol": 22.7, "RPBE": 16.4}, {"member": "Σ5 (310)[001] symmetric tilt boundary, at 4.9 atoms per nm²", "r²SCAN": 18.9, "PBEsol": 20.2, "RPBE": 14.3}], "agreement": {"margin": 1.1, "all methods": {"on_each_member's_sign": {"agree": 2, "disagree": 0}, "on_each_pair's_order": {"agree": 1, "disagree": 0}}, "PBEsol against r²SCAN": {"on_each_member's_sign": {"agree": 2, "disagree": 0}, "on_each_pair's_order": {"agree": 1, "disagree": 0}, "mean_difference": 1.2, "mean_absolute_difference_as_percent_of_the_mean_size": 5.9, "mean_absolute_difference_in_changes_between_members_as_percent_of_their_mean_size": 7.4}, "RPBE against r²SCAN": {"on_each_member's_sign": {"agree": 2, "disagree": 0}, "on_each_pair's_order": {"agree": 1, "disagree": 0}, "mean_difference": -4.9, "mean_absolute_difference_as_percent_of_the_mean_size": 24.2, "mean_absolute_difference_in_changes_between_members_as_percent_of_their_mean_size": 22.2}}}, {"quantity": "its change from that of the clean boundary, in per cent", "methods_and_checks": ["Plane-wave PAW DFT in VASP 6.6.1 (our patched build, which its runs name), at 0 K, without vibrations or spin–orbit coupling. A periodic bicrystal is stretched along its boundaries' normal, with its width held at the bulk's and no shear strain, and its atoms are relaxed at each step. The strength is the highest normal stress on that path. r²SCAN, PBEsol and RPBE each have a path of their own, on their own lattice and with their own random shaking. The cell is too small for a crack or a dislocation to start locally, so this is an ideal strength, far above a real one. In our tests, other shaking and a finer k-mesh changed 15 strengths of six boundaries by a median 2%, but one by over 10% (Cu with Bi), and moved Cu's stresses before the peak by up to 9% of its strength, and Al's by about 5%. Merely rerunning an Ir boundary that rearranges changed its strength by up to 12%. Doubling the cell's narrow side lowered the strength of Mo's Σ5 (310) by 11%, and made the Σ3 (111) of Mo and W give way sooner too, but didn't change that of NiAl's Σ5 (310). A second code, our DFT code, with the unstretched cell's height and shear relaxed, gave seven r²SCAN strengths from 5% lower to 0.5% higher. This sort passed its lab check, of the sign of a guest's effect in metals, but with no margin. By the median of two or three boundaries, r²SCAN had the right sign for 36 of 37 pairs of guest and metal that mechanical tests find embrittled, and for 4 of 6 that they find strengthened. Three of those six changes are within 2% of zero, and it wrongly has Th weaken Ir by about 30%. Two more pairs had too few values. Most of the measurements are loose, and the strengths' sizes are unchecked."], "members": [{"member": "Σ5 (210)[001] symmetric tilt boundary, at 7.0 atoms per nm²", "r²SCAN": 12.9, "PBEsol": 6.0, "RPBE": 10.8}, {"member": "Σ5 (310)[001] symmetric tilt boundary, at 4.9 atoms per nm²", "r²SCAN": 8.2, "PBEsol": 8.6, "RPBE": 12.4}], "agreement": {"margin": 10.0, "all methods": {"on_each_member's_sign": {"agree": 0, "disagree": 0, "too_close_to_tell": 2}, "on_each_pair's_order": {"agree": 0, "disagree": 0, "too_close_to_tell": 1}}, "PBEsol against r²SCAN": {"on_each_member's_sign": {"agree": 0, "disagree": 0, "too_close_to_tell": 2}, "on_each_pair's_order": {"agree": 0, "disagree": 0, "too_close_to_tell": 1}, "mean_difference": -3.25, "mean_absolute_difference_as_percent_of_the_mean_size": 34.6, "mean_absolute_difference_in_changes_between_members_as_percent_of_their_mean_size": null}, "RPBE against r²SCAN": {"on_each_member's_sign": {"agree": 1, "disagree": 0, "too_close_to_tell": 1}, "on_each_pair's_order": {"agree": 0, "disagree": 0, "too_close_to_tell": 1}, "mean_difference": 1.05, "mean_absolute_difference_as_percent_of_the_mean_size": 29.9, "mean_absolute_difference_in_changes_between_members_as_percent_of_their_mean_size": null}}}]}